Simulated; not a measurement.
{"material": "P4₂/mnm MgF₂(100) on R-3m CuCrO₂(1-102)", "family": "junctions of semiconductors and insulators", "design": {"substrate": "CuCrO2", "film": "MgF2", "fit": 1}, "method": "One abrupt interface between two stoichiometric slabs in vacuum, at 0 K, with the film strained to the substrate. Indices are on the axes of each space group's standard setting. Each crystal was relaxed beforehand in r²SCAN+rVV10 in VASP. The learned potential PET-MAD ranked its faces and endings, and with D3 chose the arrangement, and but for magnetic metals and some other magnets set the film's thinning and inner displacements and each slab's far face, which DFT holds as they are. r²SCAN+rVV10 in our DFT code (PAW, 480 eV, dipole correction) relaxed up to 6 Å on each side of the interface, and the same atoms of each slab alone, for up to three pairs of endings. The values are those of the pair with the highest work of separation less the cost of its two cuts, which is the potential's less what the bare slabs gain in DFT. Band edges are those of the unstrained bulk crystals in HSE06, plus any spin–orbit shift from r²SCAN in VASP, lined up by the atoms' potentials in each slab's middle, and followed to the interface along any field there.", "check_against_measurements": {"summary": "The valence offsets were compared with published measurements on 103 pairs, whatever face was measured, and the conduction offsets on 40, many of them derived from measured gaps. They were 0.91 and 0.93 eV off (root mean square). Half of the valence offsets were within 0.38 eV, but 19 missed by over 1 eV, and the worst by 3.9 eV. Sorted afterwards, those with a face that is said to be made neutral by a partly filled plane, or with a warning of a field, did no better than predicting no change, and those with a gap of over 6 eV were about 1.2 eV off. The work and the dipole are unchecked. About a fifth of the library was added after this comparison: most of its magnets, ordered alloys and semimetals, every crystal of over 24 atoms, and those with Pr, Nd or a noble gas.", "properties": {"valence offset": {"bar": "missed, with a mean error in a change of 0.92 eV, against a bar of 0.35 and 1.76 for predicting no change", "least_change_taken_as_resolved": "0.95 eV"}, "conduction offset": {"bar": "missed, with a mean error in a change of 0.70 eV, against a bar of 0.35 and 1.42 for predicting no change", "least_change_taken_as_resolved": "0.95 eV"}}}, "warnings": ["HSE06 can miss a magnet's gap by over 1 eV. It makes those of iron(III)'s and chromium(III)'s oxides too wide, and those of manganese(II)'s compounds too narrow.", "Nothing tests how far the two crystals would react in time, or whether this interface could be grown. Other faces, endings or oxygen contents can give very different values."], "substrate": {"formula": "CuCrO2", "space_group": "R-3m", "lattice_lengths_A": [2.933, 2.933, 17.195], "face": "(1-102)", "cells_in_the_ending": 1, "outer_planes_before_relaxing": "O, CuCr at 0.5 Å, O at 1.0 Å, O at 2.4 Å", "on_the_relaxed_bare_face": "each element's outermost atom lies at a depth of 0.0 Å for O, 0.5 Å for Cr and 0.5 Å for Cu", "space_group_note": "The group is that without the spins. The cell was relaxed in a magnetic order of lower symmetry.", "hse06_gap_eV": 3.26, "r2scan_rvv10_gap_without_spin_orbit_coupling_eV": 1.89, "spin_orbit_coupling_included": false, "bare_ionisation_energy_eV": 5.76, "bare_electron_affinity_eV": 2.5}, "film": {"formula": "MgF2", "space_group": "P4_2/mnm", "lattice_lengths_A": [4.586, 4.586, 3.027], "face": "(100)", "cells_in_the_ending": 1, "outer_planes_before_relaxing": "F, Mg at 0.9 Å, F at 1.8 Å, F at 2.3 Å", "on_the_relaxed_bare_face": "each element's outermost atom lies at a depth of 0.0 Å for F and 1.0 Å for Mg", "note": "The lattice lengths are the unstrained crystal's, and the bare levels the strained film's.", "hse06_gap_eV": 9.63, "r2scan_rvv10_gap_without_spin_orbit_coupling_eV": 8.14, "spin_orbit_coupling_included": false, "bare_ionisation_energy_eV": 11.59, "bare_electron_affinity_eV": 1.95}, "fit": "4 cells of MgF₂(100) on 3 of CuCrO₂(1-102), with [001] along [1-10-1], in 53.1 Å² and 192 atoms; the film is strained by −1.5% and −2.9% in the plane and +2.6% along its normal", "values": {"valence_offset_eV": -5.27, "conduction_offset_eV": 1.1, "work_of_separation_J_per_m2": 0.86, "shortest_distance_across_A": 1.99, "interface_dipole_eV": 0.56, "alignment": "straddling (type I), with the lower conduction edge in CuCrO₂ and the higher valence edge in CuCrO₂"}, "standard_errors": {}, "definitions": {"valence_offset_eV": "The film's valence edge less the substrate's.", "conduction_offset_eV": "The film's conduction edge less the substrate's.", "work_of_separation_J_per_m2": "The energy to part the interface into two relaxed slabs, with the film still strained.", "shortest_distance_across_A": "The shortest distance between an atom of the substrate and one of the film.", "interface_dipole_eV": "How far joining raises the film's levels against the substrate's, from where a common vacuum level puts them."}, "search": ["the learned potential PET-MAD, with D3's dispersion, relaxed 32 placings, and has a work of separation of 0.74 J/m² for this one", "CuCrO₂ ends, before relaxing and in one cell of its face, in O, CuCr at 0.5 Å, O at 1.0 Å, O at 2.4 Å", "MgF₂ ends, before relaxing and in one cell of its face, in F, Mg at 0.9 Å, F at 1.8 Å, F at 2.3 Å", "the potential has no spin, and was given Ga in place of Cr"], "other_endings": [], "bonding": "shortest distance across 1.99 Å (F–Cr, the film's atom first); contacts within 1.17 times their covalent radii and 0.7 Å of both atoms' shortest: F–Cr 3.8 per nm² at 1.99–2.05 Å, Mg–O 3.8 per nm² at 2.08–2.22 Å", "magnetism": ["bulk CuCrO₂ is antiferromagnetic, with 2.8 µB on Cr, which came lowest from 4 collinear starts in VASP's r²SCAN before it was relaxed, though another nearly ties with it; longer and non-collinear orders weren't tried, and the real crystal's may differ", "in our DFT code's spheres, which differ from VASP's, its magnetic atoms nearest the interface have 2.3 to 2.4 µB on Cr, against 2.4 µB on Cr at the bare face; inside the slab they have 2.4 µB on Cr", "CuCrO₂'s cells are counted as magnetic ones, and its slab's moments needn't cancel", "CuCrO₂'s edges leave out spin–orbit coupling", "with spins started as in the bulk, the joined cell has 0.0 µB, and its parts 0.0"], "moments_of_the_structures_atoms_bohr_magnetons": [-0.01, 0.01, -2.32, -0.01, 0.01, 2.39, -0.01, 0.0, -0.0, 0.02, -2.4, -0.0, 0.0, 2.4, -0.02, 0.0, -0.0, 0.02, -2.4, -0.0, 0.0, 2.39, -0.02, 0.0, -0.0, 0.02, -2.39, -0.0, 0.01, 2.36, -0.01, 0.01, -0.01, 0.01, -2.32, -0.01, 0.01, 2.39, -0.01, 0.0, -0.0, 0.02, -2.4, -0.0, 0.0, 2.4, -0.02, 0.0, -0.0, 0.02, -2.4, -0.0, 0.0, 2.4, -0.02, 0.0, -0.01, 0.02, -2.38, -0.01, 0.01, 2.43, -0.01, 0.0, -0.01, 0.01, -2.32, -0.01, 0.01, 2.39, -0.01, 0.0, -0.0, 0.02, -2.4, -0.0, 0.0, 2.4, -0.02, 0.0, -0.0, 0.02, -2.4, -0.0, 0.0, 2.39, -0.02, 0.0, -0.0, 0.01, -2.36, -0.0, 0.01, 2.28, -0.02, 0.01, -0.0, 0.0, 0.0, -0.0, 0.0, -0.0, 0.0, -0.0, -0.0, 0.0, 0.0, 0.0, -0.0, 0.0, 0.0, 0.0, 0.0, 0.0, 0.0, 0.0, 0.0, 0.0, 0.0, 0.01, 0.0, -0.0, 0.0, 0.0, -0.0, -0.0, 0.0, 0.0, -0.0, 0.0, 0.0, 0.0, -0.0, 0.0, 0.0, 0.0, 0.0, 0.0, 0.0, 0.0, 0.0, 0.0, 0.0, 0.0, -0.0, 0.0, -0.0, -0.0, 0.0, -0.0, 0.0, 0.0, -0.0, -0.0, 0.0, 0.0, -0.0, 0.0, 0.0, 0.0, 0.0, 0.0, 0.0, 0.0, -0.0, 0.0, 0.0, -0.0, 0.0, 0.0, 0.0, 0.0, -0.0, -0.0, 0.0, 0.0, 0.0, 0.0, 0.0, 0.0, -0.0, -0.0, -0.0, 0.0, -0.0, 0.0, 0.0, 0.0, -0.0, 0.0, 0.0, 0.0], "structure": {"cell_A": [[0.0, 5.962, 0.0], [-8.908, 0.0, 0.0], [0.0, 0.0, 51.2]], "symbols": "O Cu Cr O O Cr Cu O O Cu Cr O O Cr Cu O O Cu Cr O O Cr Cu O O Cu Cr O O Cr Cu O O Cu Cr O O Cr Cu O O Cu Cr O O Cr Cu O O Cu Cr O O Cr Cu O O Cu Cr O O Cr Cu O O Cu Cr O O Cr Cu O O Cu Cr O O Cr Cu O O Cu Cr O O Cr Cu O O Cu Cr O O Cr Cu O F Mg F F Mg F F Mg F F Mg F F Mg F F Mg F F Mg F F Mg F F Mg F F Mg F F Mg F F Mg F F Mg F F Mg F F Mg F F Mg F F Mg F F Mg F F Mg F F Mg F F Mg F F Mg F F Mg F F Mg F F Mg F F Mg F F Mg F F Mg F F Mg F F Mg F F Mg F F Mg F", "substrate_atoms": 96, "positions_from_the_learned_potential_A": [[-5.94, 3.9, 6.63], [-5.94, 5.67, 7.2], [-4.45, 2.9, 7.22], [-5.94, 1.53, 7.59], [-4.45, 3.15, 9.13], [-5.94, 1.93, 9.57], [-4.45, 4.93, 9.63], [-4.45, 0.74, 10.11], [-5.94, 2.41, 11.52], [-5.94, 4.18, 12.03], [-4.45, 1.2, 12.03], [-5.94, 5.95, 12.55], [-4.45, 1.72, 13.95], [-5.94, 0.5, 14.46], [-4.45, 3.48, 14.46], [-4.45, 5.25, 14.98], [-5.94, 1.02, 16.38], [-5.94, 2.79, 16.9], [-4.45, 5.77, 16.9], [-5.94, 4.55, 17.41], [-4.45, 0.32, 18.81], [-5.94, 5.07, 19.33], [-4.45, 2.09, 19.33], [-4.45, 3.87, 19.87], [-5.92, 5.55, 21.25], [-5.91, 1.36, 21.78], [-4.44, 4.35, 21.82], [-5.92, 3.14, 22.26], [-4.45, 4.8, 23.8], [-5.97, 3.51, 24.19], [-4.44, 0.68, 24.18], [-4.49, 2.43, 24.89], [-2.97, 3.9, 6.63], [-2.97, 5.67, 7.2], [-1.48, 2.9, 7.22], [-2.97, 1.53, 7.59], [-1.48, 3.15, 9.13], [-2.97, 1.93, 9.57], [-1.48, 4.93, 9.63], [-1.49, 0.74, 10.11], [-2.97, 2.41, 11.52], [-2.97, 4.18, 12.03], [-1.48, 1.2, 12.03], [-2.97, 5.95, 12.55], [-1.48, 1.72, 13.95], [-2.97, 0.5, 14.46], [-1.48, 3.48, 14.46], [-1.48, 5.25, 14.98], [-2.97, 1.02, 16.38], [-2.97, 2.79, 16.9], [-1.48, 5.77, 16.9], [-2.97, 4.55, 17.41], [-1.48, 0.32, 18.81], [-2.97, 5.07, 19.33], [-1.48, 2.09, 19.33], [-1.5, 3.87, 19.85], [-2.97, 5.55, 21.27], [-2.98, 1.35, 21.84], [-1.51, 4.34, 21.79], [-2.97, 3.13, 22.35], [-1.46, 4.77, 23.77], [-2.98, 3.5, 24.31], [-1.39, 0.65, 24.1], [-1.4, 2.4, 24.79], [-8.91, 3.9, 6.63], [-8.91, 5.67, 7.2], [-7.42, 2.9, 7.22], [-0.0, 1.53, 7.59], [-7.42, 3.15, 9.13], [-0.0, 1.93, 9.57], [-7.42, 4.93, 9.63], [-7.42, 0.74, 10.11], [0.0, 2.41, 11.52], [0.0, 4.18, 12.03], [-7.42, 1.2, 12.03], [0.0, 5.95, 12.55], [-7.42, 1.72, 13.95], [0.0, 0.5, 14.46], [-7.42, 3.48, 14.46], [-7.42, 5.25, 14.98], [0.0, 1.02, 16.38], [0.0, 2.79, 16.9], [-7.42, 5.77, 16.9], [0.0, 4.55, 17.41], [-7.42, 0.32, 18.81], [0.0, 5.07, 19.33], [-7.42, 2.09, 19.33], [-7.42, 3.87, 19.84], [-0.01, 5.53, 21.23], [-0.01, 1.34, 21.73], [-7.41, 4.35, 21.76], [-0.02, 3.13, 22.17], [-7.45, 4.79, 23.68], [-8.89, 3.44, 24.06], [-7.5, 0.64, 24.04], [-7.47, 2.39, 24.59], [-8.7, 2.32, 44.57], [-8.05, 3.81, 43.6], [-6.96, 2.32, 42.78], [-0.33, 3.81, 42.07], [-1.32, 2.32, 41.22], [-6.73, 3.81, 40.35], [-0.04, 2.32, 39.73], [-8.0, 3.82, 38.85], [-7.08, 2.32, 37.96], [-0.4, 3.81, 37.39], [-1.32, 2.32, 36.5], [-6.69, 3.81, 35.6], [-0.01, 2.33, 35.04], [-8.0, 3.82, 34.14], [-7.08, 2.32, 33.25], [-0.4, 3.81, 32.68], [-1.32, 2.32, 31.79], [-6.73, 3.8, 30.85], [-0.08, 2.32, 30.2], [-8.03, 3.79, 29.33], [-7.05, 2.33, 28.38], [-0.38, 3.8, 27.61], [-1.55, 2.3, 26.87], [-6.26, 3.99, 26.1], [-4.25, 2.32, 44.57], [-3.6, 3.81, 43.6], [-2.51, 2.32, 42.78], [-4.79, 3.81, 42.07], [-5.77, 2.32, 41.22], [-2.27, 3.81, 40.35], [-4.49, 2.32, 39.73], [-3.55, 3.82, 38.85], [-2.63, 2.32, 37.96], [-4.85, 3.81, 37.39], [-5.77, 2.32, 36.5], [-2.24, 3.81, 35.6], [-4.47, 2.33, 35.04], [-3.55, 3.82, 34.14], [-2.63, 2.32, 33.25], [-4.85, 3.81, 32.68], [-5.77, 2.32, 31.79], [-2.26, 3.81, 30.96], [-4.47, 2.32, 30.35], [-3.53, 3.79, 29.52], [-2.52, 2.35, 28.61], [-4.72, 3.76, 27.99], [-5.6, 2.29, 26.89], [-2.62, 4.0, 26.28], [-8.7, 5.3, 44.57], [-8.05, 0.83, 43.6], [-6.96, 5.31, 42.78], [-0.33, 0.83, 42.07], [-1.32, 5.3, 41.22], [-6.73, 0.83, 40.35], [-0.04, 5.3, 39.73], [-8.0, 0.83, 38.85], [-7.08, 5.3, 37.96], [-0.4, 0.83, 37.39], [-1.32, 5.3, 36.5], [-6.69, 0.83, 35.6], [-0.01, 5.31, 35.04], [-8.0, 0.83, 34.14], [-7.08, 5.3, 33.25], [-0.4, 0.83, 32.68], [-1.32, 5.3, 31.79], [-6.73, 0.84, 30.85], [-0.09, 5.3, 30.19], [-8.02, 0.85, 29.33], [-7.08, 5.29, 28.52], [-0.34, 0.85, 27.68], [-1.51, 5.32, 27.19], [-6.27, 0.66, 26.13], [-4.25, 5.3, 44.57], [-3.6, 0.83, 43.6], [-2.51, 5.31, 42.78], [-4.79, 0.83, 42.07], [-5.77, 5.3, 41.22], [-2.27, 0.83, 40.35], [-4.49, 5.3, 39.73], [-3.55, 0.83, 38.85], [-2.63, 5.3, 37.96], [-4.85, 0.83, 37.39], [-5.77, 5.3, 36.5], [-2.24, 0.83, 35.6], [-4.47, 5.31, 35.04], [-3.55, 0.83, 34.14], [-2.63, 5.3, 33.25], [-4.85, 0.83, 32.68], [-5.77, 5.3, 31.79], [-2.25, 0.84, 30.96], [-4.51, 5.31, 30.31], [-3.5, 0.86, 29.51], [-2.54, 5.29, 28.76], [-4.72, 0.89, 28.02], [-5.63, 5.32, 27.3], [-2.56, 0.71, 26.39]], "relaxed_positions_A": [[-5.94, 3.9, 6.63], [-5.94, 5.67, 7.2], [-4.45, 2.9, 7.22], [-5.94, 1.53, 7.59], [-4.45, 3.15, 9.13], [-5.94, 1.93, 9.57], [-4.45, 4.93, 9.63], [-4.45, 0.74, 10.11], [-5.94, 2.41, 11.52], [-5.94, 4.18, 12.03], [-4.45, 1.2, 12.03], [-5.94, 5.95, 12.55], [-4.45, 1.72, 13.95], [-5.94, 0.5, 14.46], [-4.45, 3.48, 14.46], [-4.45, 5.25, 14.98], [-5.94, 1.02, 16.38], [-5.94, 2.79, 16.9], [-4.45, 5.77, 16.9], [-5.94, 4.55, 17.41], [-4.45, 0.32, 18.81], [-5.94, 5.07, 19.33], [-4.45, 2.09, 19.33], [-4.45, 3.86, 19.86], [-5.93, 5.56, 21.25], [-5.92, 1.35, 21.78], [-4.44, 4.36, 21.81], [-5.91, 3.13, 22.25], [-4.43, 4.83, 23.76], [-5.97, 3.56, 24.14], [-4.43, 0.69, 24.14], [-4.51, 2.42, 24.85], [-2.97, 3.9, 6.63], [-2.97, 5.67, 7.2], [-1.48, 2.9, 7.22], [-2.97, 1.53, 7.59], [-1.48, 3.15, 9.13], [-2.97, 1.93, 9.57], [-1.48, 4.93, 9.63], [-1.49, 0.74, 10.11], [-2.97, 2.41, 11.52], [-2.97, 4.18, 12.03], [-1.48, 1.2, 12.03], [-2.97, 5.95, 12.55], [-1.48, 1.72, 13.95], [-2.97, 0.5, 14.46], [-1.48, 3.48, 14.46], [-1.48, 5.25, 14.98], [-2.97, 1.02, 16.38], [-2.97, 2.79, 16.9], [-1.48, 5.77, 16.9], [-2.97, 4.55, 17.41], [-1.48, 0.32, 18.81], [-2.97, 5.07, 19.33], [-1.48, 2.09, 19.33], [-1.49, 3.86, 19.85], [-2.97, 5.57, 21.26], [-2.98, 1.36, 21.84], [-1.5, 4.36, 21.78], [-2.98, 3.13, 22.35], [-1.49, 4.81, 23.73], [-2.96, 3.55, 24.28], [-1.42, 0.67, 24.06], [-1.38, 2.4, 24.74], [-8.91, 3.9, 6.63], [-8.91, 5.67, 7.2], [-7.42, 2.9, 7.22], [-0.0, 1.53, 7.59], [-7.42, 3.15, 9.13], [-0.0, 1.93, 9.57], [-7.42, 4.93, 9.63], [-7.42, 0.74, 10.11], [0.0, 2.41, 11.52], [0.0, 4.18, 12.03], [-7.42, 1.2, 12.03], [0.0, 5.95, 12.55], [-7.42, 1.72, 13.95], [0.0, 0.5, 14.46], [-7.42, 3.48, 14.46], [-7.42, 5.25, 14.98], [0.0, 1.02, 16.38], [0.0, 2.79, 16.9], [-7.42, 5.77, 16.9], [0.0, 4.55, 17.41], [-7.42, 0.32, 18.81], [0.0, 5.07, 19.33], [-7.42, 2.09, 19.33], [-7.42, 3.86, 19.82], [-0.01, 5.54, 21.24], [-0.01, 1.34, 21.77], [-7.41, 4.35, 21.73], [-0.02, 3.13, 22.19], [-7.43, 4.82, 23.64], [-8.88, 3.52, 24.05], [-7.47, 0.66, 23.99], [-7.46, 2.4, 24.49], [-8.7, 2.32, 44.55], [-8.05, 3.81, 43.58], [-6.96, 2.32, 42.76], [-0.33, 3.81, 42.04], [-1.31, 2.32, 41.19], [-6.72, 3.81, 40.33], [-0.04, 2.32, 39.7], [-8.0, 3.81, 38.83], [-7.08, 2.32, 37.93], [-0.4, 3.81, 37.37], [-1.32, 2.32, 36.47], [-6.69, 3.81, 35.58], [-0.01, 2.32, 35.01], [-8.0, 3.81, 34.12], [-7.08, 2.32, 33.23], [-0.4, 3.81, 32.66], [-1.32, 2.32, 31.77], [-6.73, 3.8, 30.85], [-0.07, 2.32, 30.19], [-8.02, 3.78, 29.29], [-7.04, 2.33, 28.38], [-0.37, 3.8, 27.59], [-1.55, 2.29, 26.82], [-6.27, 3.98, 26.07], [-4.25, 2.32, 44.55], [-3.59, 3.81, 43.58], [-2.51, 2.32, 42.76], [-4.78, 3.81, 42.04], [-5.77, 2.32, 41.19], [-2.27, 3.81, 40.33], [-4.49, 2.32, 39.7], [-3.54, 3.81, 38.83], [-2.62, 2.32, 37.93], [-4.85, 3.81, 37.37], [-5.77, 2.32, 36.47], [-2.24, 3.81, 35.58], [-4.46, 2.32, 35.01], [-3.54, 3.81, 34.12], [-2.62, 2.32, 33.23], [-4.85, 3.81, 32.66], [-5.77, 2.32, 31.77], [-2.27, 3.8, 30.95], [-4.45, 2.31, 30.34], [-3.53, 3.79, 29.48], [-2.51, 2.35, 28.59], [-4.73, 3.76, 27.96], [-5.56, 2.28, 26.81], [-2.63, 3.98, 26.25], [-8.7, 5.3, 44.55], [-8.05, 0.83, 43.58], [-6.96, 5.3, 42.76], [-0.33, 0.83, 42.04], [-1.31, 5.3, 41.19], [-6.72, 0.83, 40.33], [-0.04, 5.3, 39.7], [-8.0, 0.83, 38.83], [-7.08, 5.3, 37.93], [-0.4, 0.82, 37.37], [-1.32, 5.3, 36.47], [-6.69, 0.83, 35.58], [-0.01, 5.3, 35.01], [-8.0, 0.83, 34.12], [-7.08, 5.3, 33.23], [-0.4, 0.82, 32.66], [-1.32, 5.3, 31.77], [-6.73, 0.84, 30.84], [-0.08, 5.29, 30.18], [-8.01, 0.85, 29.29], [-7.07, 5.28, 28.52], [-0.35, 0.84, 27.68], [-1.51, 5.32, 27.13], [-6.36, 0.67, 26.15], [-4.25, 5.3, 44.55], [-3.59, 0.83, 43.58], [-2.51, 5.3, 42.76], [-4.78, 0.83, 42.04], [-5.77, 5.3, 41.19], [-2.27, 0.83, 40.33], [-4.49, 5.3, 39.7], [-3.54, 0.83, 38.83], [-2.62, 5.3, 37.93], [-4.85, 0.82, 37.37], [-5.77, 5.3, 36.47], [-2.24, 0.83, 35.58], [-4.46, 5.3, 35.01], [-3.54, 0.83, 34.12], [-2.62, 5.3, 33.23], [-4.85, 0.82, 32.66], [-5.77, 5.3, 31.77], [-2.26, 0.83, 30.94], [-4.49, 5.31, 30.29], [-3.49, 0.85, 29.46], [-2.53, 5.28, 28.73], [-4.73, 0.88, 28.0], [-5.64, 5.31, 27.26], [-2.59, 0.72, 26.4]], "largest_force_eV_per_A": 0.074}, "run_times": ["structure search with the learned potential PET-MAD and D3 (192 atoms): 272 s on 16 vCPUs (Intel Xeon).", "r²SCAN+rVV10 potentials and edges of a bulk crystal in our DFT code, 2 runs (6 to 8 atoms): 3 to 12 s each on 16 vCPUs (AMD EPYC).", "HSE06 band edges of a bulk crystal in our DFT code, 2 runs (6 to 8 atoms): 5 to 13 s each on 16 vCPUs (AMD EPYC, Intel Xeon).", "r²SCAN+rVV10 relaxation of a slab in our DFT code, 3 runs (96 to 192 atoms): 64 to 1,818 s each on 16 vCPUs (AMD EPYC, Intel Xeon).", "r²SCAN+rVV10 single point of a slab in our DFT code (192 atoms): 335 s on 60 vCPUs (Intel Xeon).", "r²SCAN+rVV10 single point of a slab in our DFT code, 2 runs (96 atoms): 66 to 84 s each on 16 vCPUs (AMD EPYC, Intel Xeon)."]}